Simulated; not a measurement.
{"series": "Interstitials at the prismatic stacking fault on (1 1 -2 0), with a shift of 1/2[1 -1 0 1] in wurtzite ZnO", "what_changes": "the guest", "about": "These values are gathered from the members' own records, and the series may have further members that aren't given here. A pair of members is compared in the methods that have both. The methods disagree on it if two put it in opposite orders, each by more than any stated margin, and it's otherwise too close to tell if one is within that margin. Signs are counted likewise. A percentage is null where the mean size is within the margin. Agreement between methods doesn't show that they're right.", "quantities": [{"quantity": "the segregation energy on the lowest site found in the fault's own layers, in eV", "methods_and_checks": ["Each energy is against a site far from the fault, and is negative where the fault binds the guest. r²SCAN relaxed a member in the DFT code, with plane waves and PAW, and any other functional is a single point on that structure, scaled to its own volume but for HSE06 and TASK. No segregation energy has been checked against a measurement."], "members": [{"member": "interstitial H, at a charge of +1", "r2SCAN": -0.672, "HSE06": -0.679, "PBEsol": -0.638}, {"member": "interstitial He, neutral", "r2SCAN": -0.715, "HSE06": -0.727, "PBEsol": -0.688}, {"member": "interstitial Li, at a charge of +1", "r2SCAN": -0.521, "HSE06": -0.482, "PBEsol": -0.514}, {"member": "interstitial Na, at a charge of +1", "r2SCAN": -1.607, "HSE06": -1.607, "PBEsol": -1.618}, {"member": "interstitial Cu, at a charge of +1", "r2SCAN": -1.526, "HSE06": -1.595, "PBEsol": -1.439}], "agreement": {"margin": 0.01, "all methods": {"on_each_member's_sign": {"agree": 5, "disagree": 0}, "on_each_pair's_order": {"agree": 10, "disagree": 0}}, "HSE06 against r2SCAN": {"on_each_member's_sign": {"agree": 5, "disagree": 0}, "on_each_pair's_order": {"agree": 10, "disagree": 0}, "mean_difference": -0.0098, "mean_absolute_difference_as_percent_of_the_mean_size": 2.5, "mean_absolute_difference_in_changes_between_members_as_percent_of_their_mean_size": 7.5}, "PBEsol against r2SCAN": {"on_each_member's_sign": {"agree": 5, "disagree": 0}, "on_each_pair's_order": {"agree": 10, "disagree": 0}, "mean_difference": 0.0288, "mean_absolute_difference_as_percent_of_the_mean_size": 3.3, "mean_absolute_difference_in_changes_between_members_as_percent_of_their_mean_size": 7.4}}}]}